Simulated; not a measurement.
{"reaction": "Al(CH3)3 + Si(OH)(CH3)(OSiH3)2 → Al(OSi(CH3)(OSiH3)2)(CH3)2 + CH4", "site": "Si(OH)(CH3)(OSiH3)2 stands for a silanol beside a methyl. The surface is a low-k SiOCH.", "what": "Exchange. It breaks Al–C and H–O, and makes Al–O and H–C.", "about": "In area-selective deposition, unwanted growth often starts at a few sites or flaws of the surface that should stay bare. This is one first reaction at such a site, of a precursor, a fragment of one, an inhibitor, a co-reactant or a by-product. The second reactant is a small molecule that stands for one site of a surface, and its other groups only cap the bonds that would go on into the solid. It's free in the gas, so it lacks the solid's stiffness, crowding and neighbouring sites, and a cap that bends round and binds can set a value or a trend. Each molecule is taken as a monomer, though some dimerise, as many of Al's do. The entropies and rates are those of two free molecules, so they don't give a chance of sticking to a surface. The reaction was listed by rule, so the same pair may react faster in another way, and its molecules may never have been made. A complex may be held by a cap, and needn't be the lowest. Formulas show which atoms were joined at the start, and no multiple bonds.", "method": {"program": "PySCF 2.15.1, in Gaussian basis sets with density fitting. Elements beyond Kr have scalar-relativistic core potentials, and lighter ones no relativity.", "search": "The learned potential OrbMol-v2 searched each molecule's shapes, conformers and spins. It sought the path from random guesses with the bonds half made, and by drawing the free molecules together, and followed each saddle down on both sides. Isomers of one complex are taken to interconvert freely.", "structures": "The lowest few forms of each molecule and the lowest path's saddles were relaxed in ωB97X-D3(BJ), in def2-TZVP with def2-SVP on C and H. So were that path's intermediates, and the reactants' complex and the deepest one where the potential binds them by over 34 kJ/mol, in one whole spin. That functional also gave the harmonic vibrations (by finite differences), the dipoles, the Mayer bond orders and the Hirshfeld charges, whose free atoms are spherical, spin-restricted Hartree–Fock ones.", "energies": "Single points on those structures in def2-TZVPD, with no counterpoise correction. ωB97M-V is the main method, and each molecule has the spin that is lowest in it. Open shells are unrestricted, and so is a singlet saddle, pair's complex or molecule with a partly filled d shell, where ωB97X-D3(BJ) finds that lower. Those states were tested for stability only in that functional, from which the others start. The d⁰ molecules of Cr, Ru and Os were tested too, unless a doubt says otherwise, but are taken as open shells only where all four functionals prefer that by 8 kJ/mol or more, since exact exchange favours it. Other singlet molecules are restricted and untested. r²SCAN has no exact exchange, and usually puts barriers too low. Spin–orbit coupling is left out, but for the levels of free O, OH and halogen atoms, which are from separate first-order PBE0 runs in our DFT code.", "thermal_terms": "Ideal gases at 1 bar, of rigid rotors with unscaled harmonic vibrations, each in one conformer. The entropy of modes under about 100 cm⁻¹ is damped by Grimme's formula. All the methods share these terms.", "rates": "Transition-state theory from the free reactants over each saddle, with Eckart's tunnelling. That is in series with their meeting, as hard spheres 5 Å across, and with the products' parting, by detailed balance with such a meeting (or for a single product, with its falling apart at kT/h). They're forward rates, in the limit of high pressure, with any complex in a steady state. An error of 10 kJ/mol changes one eightfold at 300 °C. The shared entropies' error can be tenfold too, and isn't in the spread."}, "known_errors": ["Against measurements on small molecules, ωB97M-V missed three of our five marks. Its reaction enthalpies are off by 7 kJ/mol on average (8%) in 27 cases with no transition metal, which passed, and by 20 (24%) in 14 with one, which missed. Its 16 rates of abstraction are off threefold on average, which passed. Its 12 other rates are off twentyfold, and their changes between like cases by 106%, which missed. The worst are its only two of transition metals: Ti(NMe2)4 with NH3 is ten million times too slow, for no known reason, and Fe(CO)4 with H2, which changes spin, 20,000 times too fast. Its 20 activation energies are off by 7 kJ/mol (42%), which missed. In that order CCSD(T), which lacks that Ti case, is off by 6%, 16%, elevenfold, eightfold and 21%. Four more cases have no calculated rate. Nearly all the rates are of silanes and germanes, and none is of Mo, W, Ru, Rh or Ir, nor of an exchange between centres, a silylation, an addition to an oxo or a transfer of O.", "In 47 random cases with a rate, most of them small, a separate search from other random starts gave one over ten times higher in 1 (2%), by 300,000 times, and over ten times lower in 2.", "DFT refines only the potential's lowest saddle for a stage, unless that fails. ", "No site's model was checked against a measurement on a surface. So a small difference between two sites may be chance."], "molecules": {"Al(CH3)3": {"spin": "singlet", "reacting_bonds": ["Al–C 1.96 Å, order 1.05"], "dipole_D": 0.01, "symmetry_number": 6}, "Si(OH)(CH3)(OSiH3)2": {"spin": "singlet", "reacting_bonds": ["H–O 0.96 Å, order 0.93"], "dipole_D": 0.54, "symmetry_number": 1}, "Al(OSi(CH3)(OSiH3)2)(CH3)2": {"spin": "singlet", "reacting_bonds": ["Al–O 1.73 Å, order 1.01"], "charges_e": ["Al +0.55"], "dipole_D": 1.23, "symmetry_number": 1}, "CH4": {"spin": "singlet", "reacting_bonds": ["H–C 1.10 Å, order 1.00"], "dipole_D": 0.0, "symmetry_number": 12}}, "reaction_enthalpy_at_298_K_kJ_mol": {"ωB97M-V": -180.2, "PW6B95-D3(BJ)": -188.0, "PBE0-D3(BJ)": -177.9, "r²SCAN-D4": -186.4, "range": "10.1 kJ/mol, 6% of their mean size", "signs": "agree"}, "of_which_zero_point_kJ_mol": 6.4, "reaction_entropy_at_298_K_J_mol_K": -65.8, "ωB97M-V_reaction_free_energy_at_1_bar_kJ_mol": {"100 °C": -155.9, "200 °C": -149.7, "300 °C": -143.4, "400 °C": -137.0}, "paths": [{"whole_spin": "singlet", "tries": 224, "path": "The lowest found. A lower one may exist.", "stages": [{"saddle_between": "the reactants' complex and the products' complex, by descents on the potential, whose saddle is like this one", "imaginary_mode_cm-1": "1113i", "enthalpy_over_the_free_reactants_at_298_K_kJ_mol": {"ωB97M-V": -32.2, "PW6B95-D3(BJ)": -37.8, "PBE0-D3(BJ)": -41.0, "r²SCAN-D4": -47.1, "range": "14.9 kJ/mol, 38% of their mean size", "signs": "agree"}, "of_which_zero_point_kJ_mol": 0.6, "entropy_at_298_K_J_mol_K": -206.7, "parting": ["Al–C 2.11 Å, order 0.73", "H–O 1.14 Å, order 0.49"], "forming": ["Al–O 1.91 Å, order 0.55", "H–C 1.54 Å, order 0.35"], "other_bonds_between_the_two": ["Al–H 1.81 Å, order 0.14"], "charge_on_the_first_reactants_atoms_e": -0.03, "structure_Å": "Al 0.00 0.00 0.00; C 1.88 0.51 -0.14; H 2.54 -0.36 0.02; H 2.12 0.93 -1.13; H 2.16 1.26 0.61; C -0.66 -1.02 -1.72; H -1.62 -1.56 -1.67; H 0.12 -1.77 -1.51; H -0.48 -0.73 -2.77; C -0.77 -0.82 1.60; H -0.13 -0.68 2.49; H -1.77 -0.44 1.87; H -0.89 -1.91 1.46; C -3.08 3.40 -1.26; H -2.32 4.19 -1.22; H -3.20 3.08 -2.31; H -4.04 3.82 -0.92; Si -2.59 1.97 -0.21; O -1.14 1.35 -0.72; H -1.11 0.41 -1.37; O -3.71 0.79 -0.33; Si -4.41 -0.44 0.50; H -4.33 -0.20 1.96; H -5.84 -0.52 0.08; H -3.73 -1.72 0.16; O -2.42 2.41 1.34; Si -1.29 2.57 2.52; H -1.65 1.72 3.68; H 0.04 2.18 2.00; H -1.24 4.00 2.94"}], "lowest_complexes_found": [{"what": "the reactants' complex", "enthalpy_over_the_free_reactants_at_298_K_kJ_mol": {"ωB97M-V": -78.0, "PW6B95-D3(BJ)": -79.4, "PBE0-D3(BJ)": -77.1, "r²SCAN-D4": -77.9, "range": "2.3 kJ/mol, 3% of their mean size", "signs": "agree"}, "entropy_at_298_K_J_mol_K": -183.3, "parting": ["Al–C 1.98 Å, order 1.04", "H–O 0.96 Å, order 0.89"], "forming": ["Al–O 2.01 Å, order 0.41", "H–C 2.85 Å, order 0.00"], "charge_on_the_first_reactants_atoms_e": -0.26}]}], "rates": {"°C": [100, 200, 300, 400], "log10_rate_constant_cm3_per_molecule_and_s": {"ωB97M-V": [-12.7, -13.4, -13.9, -14.2], "PW6B95-D3(BJ)": [-11.9, -12.8, -13.4, -13.8], "PBE0-D3(BJ)": [-11.5, -12.5, -13.1, -13.5], "r²SCAN-D4": [-10.6, -11.8, -12.6, -13.0], "range": [2.1, 1.6, 1.3, 1.2]}, "ωB97M-V_log10_chance_per_collision": [-3.2, -4.0, -4.5, -4.8], "ωB97M-V_limited_at_300_°C_by": "a saddle", "ωB97M-V_tunnelling_factor_at_the_highest_saddle": [1.0, 1.0, 1.0, 1.0]}, "doubts": ["Some of these results are doubtful; see the notes after them."], "notes_on_the_results": {"doubts": ["In the product the new group has bent back and binds the metal again (Al–H 2.09 Å, order 0.17), which lowers its enthalpy and entropy. A surface may not allow that, unless it's by a neighbouring group of the site itself.", "Its highest saddle lies below the free reactants in electronic energy, where transition-state theory overstates the rate. No barrier was sought on the way into the complex before it."]}, "run_times": ["search over shapes, conformers and spins, with the learned potential OrbMol-v2, 3 runs (5 to 17 atoms): 9 to 109 s each on 4 vCPUs (AMD EPYC, Intel Xeon).", "ωB97X-D3(BJ) relaxations and vibrations, and single points in four functionals, in PySCF, 2 runs (5 to 13 atoms): 15 to 320 s each on 4 vCPUs (AMD EPYC).", "ωB97X-D3(BJ) relaxations and vibrations, and single points in four functionals, in PySCF (17 atoms): 1,464 s on 8 vCPUs (AMD EPYC).", "search over shapes, conformers and spins, with the learned potential OrbMol-v2 (25 atoms): 89 s on 16 vCPUs (Intel Xeon).", "ωB97X-D3(BJ) relaxations and vibrations, and single points in four functionals, in PySCF (25 atoms): 3,125 s on 16 vCPUs (Intel Xeon).", "search for a reaction's path, with the learned potential OrbMol-v2, 2 runs (30 atoms): 811 to 1,122 s each on 16 vCPUs (AMD EPYC).", "ωB97X-D3(BJ) saddle search and vibrations, and single points in four functionals, in PySCF (30 atoms): 3,176 s on 16 vCPUs (AMD EPYC).", "ωB97X-D3(BJ) relaxation of a complex, its vibrations, and single points in four functionals, in PySCF (30 atoms): 3,636 s on 16 vCPUs (AMD EPYC)."]}